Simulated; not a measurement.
{"series": "Adsorption of aromatic rings on hydroxylated anatase TiO₂(001), with 4.7 terminal OH per nm²", "what_changes": "the ring", "about": "These values are gathered from the members' own records, and the series may have further members that aren't given here. A pair of members is compared in the methods that have both. The methods disagree on it if two put it in opposite orders, each by more than any stated margin, and it's otherwise too close to tell if one is within that margin. Signs are counted likewise. A percentage is null where the mean size is within the margin. Agreement between methods doesn't show that they're right.", "quantities": [{"quantity": "adsorption energy, in eV", "methods_and_checks": ["Plane-wave PAW DFT, with one adsorbate in a periodic slab's cell. A learned potential proposed the poses, r²SCAN+rVV10 relaxed the best, and the other functionals took its lowest structure, which they relaxed again on metals and left as it was elsewhere, so another form may be lower in them. Each value is for the lowest structure found in which the adsorbate stays whole, counted from the clean slab and the free adsorbate, and is negative for binding. A member that reacted in every start, or in effect in its lowest structure, is missing. Reactions weren't searched for and no barrier was calculated, so a member with no remark on a lower product may be only metastable too. Members can also differ in their cell, as each one's coverage shows, and unlike surfaces in their slab's thickness and in how fully they're ended."], "members": [{"member": "C6H6", "note": "0.8 per nm²; no bond to the surface; its class is unchecked against measurements", "r²SCAN+rVV10": -0.56, "rev-vdW-DF2": -0.47, "RPBE-D3": -0.6, "HSE06-D3": -0.7, "ωB97M-V": -0.59}, {"member": "pyridine", "note": "0.8 per nm²; N bonded to the surface's Ti at 2.35 Å; its class is unchecked against measurements", "r²SCAN+rVV10": -1.03, "rev-vdW-DF2": -0.86, "RPBE-D3": -0.87, "HSE06-D3": -1.08, "ωB97M-V": -1.06}, {"member": "pyrrole", "note": "0.8 per nm²; C partly bonded to the surface's Ti at 2.78 Å, hydrogen-bonded; its class is unchecked against measurements", "r²SCAN+rVV10": -0.72, "rev-vdW-DF2": -0.56, "RPBE-D3": -0.6, "HSE06-D3": -0.76, "ωB97M-V": -0.72}, {"member": "thiophene", "note": "0.8 per nm²; hydrogen-bonded; its class is unchecked against measurements", "r²SCAN+rVV10": -0.56, "rev-vdW-DF2": -0.48, "RPBE-D3": -0.58, "HSE06-D3": -0.71, "ωB97M-V": -0.59}, {"member": "imidazole", "note": "0.8 per nm²; N bonded to the surface's Ti at 2.23 Å; its class is unchecked against measurements", "r²SCAN+rVV10": -1.19, "rev-vdW-DF2": -1.02, "RPBE-D3": -0.96, "HSE06-D3": -1.22, "ωB97M-V": -1.24}, {"member": "triazole", "note": "0.8 per nm²; N bonded to the surface's Ti at 2.22 Å, hydrogen-bonded; its class is unchecked against measurements", "r²SCAN+rVV10": -1.13, "rev-vdW-DF2": -0.94, "RPBE-D3": -0.88, "HSE06-D3": -1.12, "ωB97M-V": -1.19}, {"member": "benzotriazole", "note": "0.8 per nm²; N bonded to the surface's Ti at 2.35 Å; its class is unchecked against measurements", "r²SCAN+rVV10": -1.14, "rev-vdW-DF2": -0.96, "RPBE-D3": -0.95, "HSE06-D3": -1.17, "ωB97M-V": -1.17}], "agreement": {"margin": 0.05, "all methods": {"on_each_member's_sign": {"agree": 7, "disagree": 0}, "on_each_pair's_order": {"agree": 14, "disagree": 0, "too_close_to_tell": 7}}, "rev-vdW-DF2 against r²SCAN+rVV10": {"on_each_member's_sign": {"agree": 7, "disagree": 0}, "on_each_pair's_order": {"agree": 18, "disagree": 0, "too_close_to_tell": 3}, "mean_difference": 0.149, "mean_absolute_difference_as_percent_of_the_mean_size": 16.4, "mean_absolute_difference_in_changes_between_members_as_percent_of_their_mean_size": 15.0}, "RPBE-D3 against r²SCAN+rVV10": {"on_each_member's_sign": {"agree": 7, "disagree": 0}, "on_each_pair's_order": {"agree": 15, "disagree": 0, "too_close_to_tell": 6}, "mean_difference": 0.127, "mean_absolute_difference_as_percent_of_the_mean_size": 16.0, "mean_absolute_difference_in_changes_between_members_as_percent_of_their_mean_size": 41.6}, "HSE06-D3 against r²SCAN+rVV10": {"on_each_member's_sign": {"agree": 7, "disagree": 0}, "on_each_pair's_order": {"agree": 16, "disagree": 0, "too_close_to_tell": 5}, "mean_difference": -0.0614, "mean_absolute_difference_as_percent_of_the_mean_size": 7.1, "mean_absolute_difference_in_changes_between_members_as_percent_of_their_mean_size": 20.8}, "ωB97M-V against r²SCAN+rVV10": {"on_each_member's_sign": {"agree": 7, "disagree": 0}, "on_each_pair's_order": {"agree": 17, "disagree": 0, "too_close_to_tell": 4}, "mean_difference": -0.0329, "mean_absolute_difference_as_percent_of_the_mean_size": 3.6, "mean_absolute_difference_in_changes_between_members_as_percent_of_their_mean_size": 6.4}}}]}